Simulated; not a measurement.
{"material": "Fd-3m MgAl₂O₄(110) on Fd-3m Co₃O₄(110)", "family": "junctions of semiconductors and insulators", "design": {"substrate": "Co3O4", "film": "MgAl2O4", "fit": 1}, "method": "One abrupt interface between two stoichiometric slabs in vacuum, at 0 K, with the film strained to the substrate. Indices are on the axes of each space group's standard setting. Each crystal was relaxed beforehand in r²SCAN+rVV10 in VASP. The learned potential PET-MAD ranked its faces and endings, and with D3 chose the arrangement, and but for magnetic metals and some other magnets set the film's thinning and inner displacements and each slab's far face, which DFT holds as they are. r²SCAN+rVV10 in our DFT code (PAW, 480 eV, dipole correction) relaxed up to 6 Å on each side of the interface, and the same atoms of each slab alone, for up to three pairs of endings. The values are those of the pair with the highest work of separation less the cost of its two cuts, which is the potential's less what the bare slabs gain in DFT. Band edges are those of the unstrained bulk crystals in HSE06, plus any spin–orbit shift from r²SCAN in VASP, lined up by the atoms' potentials in each slab's middle, and followed to the interface along any field there.", "check_against_measurements": {"summary": "The valence offsets were compared with published measurements on 103 pairs, whatever face was measured, and the conduction offsets on 40, many of them derived from measured gaps. They were 0.91 and 0.93 eV off (root mean square). Half of the valence offsets were within 0.38 eV, but 19 missed by over 1 eV, and the worst by 3.9 eV. Sorted afterwards, those with a face that is said to be made neutral by a partly filled plane, or with a warning of a field, did no better than predicting no change, and those with a gap of over 6 eV were about 1.2 eV off. The work and the dipole are unchecked. About a fifth of the library was added after this comparison: most of its magnets, ordered alloys and semimetals, every crystal of over 24 atoms, and those with Pr, Nd or a noble gas.", "properties": {"valence offset": {"bar": "missed, with a mean error in a change of 0.92 eV, against a bar of 0.35 and 1.76 for predicting no change", "least_change_taken_as_resolved": "0.95 eV"}, "conduction offset": {"bar": "missed, with a mean error in a change of 0.70 eV, against a bar of 0.35 and 1.42 for predicting no change", "least_change_taken_as_resolved": "0.95 eV"}}}, "known_limit": "Our DFT code often warns that a k-mesh, which is shifted off Γ, lacks the crystal's symmetry. For 107 bulk crystals with that warning, the HSE06 gaps were within 0.1 eV of VASP's. Its effect on the slabs is untested.", "warnings": ["HSE06 can miss a magnet's gap by over 1 eV. It makes those of iron(III)'s and chromium(III)'s oxides too wide, and those of manganese(II)'s compounds too narrow.", "Nothing tests how far the two crystals would react in time, or whether this interface could be grown. Other faces, endings or oxygen contents can give very different values."], "caution": "Some of these results are doubtful; see the notes after them.", "substrate": {"formula": "Co3O4", "space_group": "Fd-3m", "lattice_lengths_A": [8.024, 8.024, 8.024], "face": "(110)", "cells_in_the_ending": 1, "outer_planes_before_relaxing": "CoO₂, Co₄O₄ at 1.6 Å, Co₂O₄ at 3.0 Å (the cut goes through a plane of Co₂O₄, and leaves it partly filled, with CoO₂)", "on_the_relaxed_bare_face": "each element's outermost atom lies at a depth of 0.0 Å for O and 0.2 Å for Co", "space_group_note": "The group is that without the spins. The cell was relaxed in a magnetic order of lower symmetry.", "hse06_gap_eV": 3.2, "r2scan_rvv10_gap_without_spin_orbit_coupling_eV": 1.04, "spin_orbit_coupling_included": false, "bare_ionisation_energy_eV": 7.04, "bare_electron_affinity_eV": 3.84}, "film": {"formula": "MgAl2O4", "space_group": "Fd-3m", "lattice_lengths_A": [8.062, 8.062, 8.062], "face": "(110)", "cells_in_the_ending": 1, "outer_planes_before_relaxing": "AlO, O at 0.3 Å, Mg₂Al₂O₄ at 1.6 Å, Al₂O₂ at 2.9 Å (the cut goes through a plane of Al₂O₂, and leaves it partly filled, with AlO)", "on_the_relaxed_bare_face": "each element's outermost atom lies at a depth of 0.0 Å for O, 0.3 Å for Al and 1.2 Å for Mg", "note": "The lattice lengths are the unstrained crystal's, and the bare levels the strained film's.", "hse06_gap_eV": 7.27, "r2scan_rvv10_gap_without_spin_orbit_coupling_eV": 6.22, "spin_orbit_coupling_included": false, "bare_ionisation_energy_eV": 8.0, "bare_electron_affinity_eV": 0.73}, "fit": "1 cell of MgAl₂O₄(110) on 1 of Co₃O₄(110), with [1-10] along [1-10], in 45.5 Å² and 210 atoms; the film is strained by −0.5% and −0.5% in the plane and +0.3% along its normal", "values": {"valence_offset_eV": -1.82, "conduction_offset_eV": 2.25, "work_of_separation_J_per_m2": 4.85, "shortest_distance_across_A": 1.9, "interface_dipole_eV": -0.86, "alignment": "straddling (type I), with the lower conduction edge in Co₃O₄ and the higher valence edge in Co₃O₄"}, "standard_errors": {}, "definitions": {"valence_offset_eV": "The film's valence edge less the substrate's.", "conduction_offset_eV": "The film's conduction edge less the substrate's.", "work_of_separation_J_per_m2": "The energy to part the interface into two relaxed slabs, with the film still strained.", "shortest_distance_across_A": "The shortest distance between an atom of the substrate and one of the film.", "interface_dipole_eV": "How far joining raises the film's levels against the substrate's, from where a common vacuum level puts them."}, "search": ["the learned potential PET-MAD, with D3's dispersion, relaxed 32 placings, and has a work of separation of 4.04 J/m² for this one", "Co₃O₄ ends, before relaxing and in one cell of its face, in CoO₂, Co₄O₄ at 1.6 Å, Co₂O₄ at 3.0 Å (the cut goes through a plane of Co₂O₄, and leaves it partly filled, with CoO₂)", "MgAl₂O₄ ends, before relaxing and in one cell of its face, in AlO, O at 0.3 Å, Mg₂Al₂O₄ at 1.6 Å, Al₂O₂ at 2.9 Å (the cut goes through a plane of Al₂O₂, and leaves it partly filled, with AlO)", "the potential has no spin, and was given Ni in place of Co", "in the search, magnetic Co₃O₄ kept its bulk's structure throughout"], "other_endings": [], "bonding": "shortest distance across 1.90 Å (Al–O, the film's atom first); contacts within 1.17 times their covalent radii and 0.7 Å of both atoms' shortest: Al–O 8.8 per nm² at 1.90 Å, O–Co 11.0 per nm² at 1.92–1.94 Å, Mg–O 2.2 per nm² at 1.94 Å", "magnetism": ["bulk Co₃O₄ is antiferromagnetic, with 2.5 µB on Co, which came lowest from 2 collinear starts in VASP's r²SCAN before it was relaxed, by 16 meV for each magnetic atom; longer and non-collinear orders weren't tried, and the real crystal's may differ", "in our DFT code's spheres, which differ from VASP's, its magnetic atoms nearest the interface have 2.4 µB on Co, against 2.2 to 2.3 µB on Co at the bare face; inside the slab they have 2.3 µB on Co", "Co₃O₄'s cells are counted as magnetic ones, and its slab's moments needn't cancel", "with spins started as in the bulk, the joined cell has 4.0 µB, and its parts 4.0"], "moments_of_the_structures_atoms_bohr_magnetons": [0.51, 2.57, 0.15, 2.6, -2.31, -0.2, -0.2, 0.06, 0.22, 0.06, 0.22, -0.09, 0.08, 0.1, -0.01, 0.07, -0.05, 2.33, -2.32, 0.0, 0.0, -0.05, 0.05, -0.05, 0.05, -0.05, 0.05, 0.0, -0.0, 0.05, -0.05, 2.33, -2.33, 0.0, 0.0, -0.05, 0.05, -0.05, 0.05, -0.05, 0.05, 0.0, 0.0, 0.05, -0.05, 2.33, -2.33, 0.0, -0.0, -0.05, 0.05, -0.05, 0.05, -0.05, 0.05, 0.0, 0.0, 0.05, -0.05, 2.33, -2.33, 0.0, 0.0, -0.05, 0.05, -0.05, 0.05, -0.05, 0.05, 0.0, -0.0, 0.05, -0.05, 2.33, -2.33, 0.0, 0.0, -0.05, 0.05, -0.05, 0.05, -0.05, 0.05, 0.0, -0.0, 0.05, -0.05, 2.33, -2.33, -0.0, -0.0, -0.05, 0.05, -0.05, 0.05, -0.05, 0.05, 0.0, -0.01, 0.05, -0.05, 2.36, -2.35, -0.0, -0.0, -0.05, 0.05, -0.05, 0.05, 0.0, -0.01, 0.06, -0.0, 0.0, -0.0, -0.0, -0.0, 0.0, 0.0, -0.0, -0.0, -0.0, -0.0, -0.0, -0.0, -0.0, 0.0, 0.0, 0.0, -0.0, -0.0, 0.0, 0.0, -0.0, -0.0, -0.0, -0.0, -0.0, 0.0, -0.0, 0.0, 0.0, -0.0, 0.0, -0.0, -0.0, -0.0, 0.0, 0.0, 0.0, 0.0, -0.0, 0.0, -0.0, 0.0, 0.0, -0.0, 0.0, -0.0, -0.0, -0.0, 0.0, -0.0, 0.0, 0.0, -0.0, 0.0, -0.0, 0.0, 0.0, -0.0, 0.0, -0.0, 0.0, 0.0, -0.0, 0.0, -0.0, 0.0, -0.0, 0.0, 0.0, -0.0, 0.0, -0.0, 0.0, -0.0, 0.0, 0.0, 0.0, -0.0, 0.0, -0.0, -0.0, 0.0, 0.0, -0.0, 0.0, -0.0, 0.0, -0.0, 0.0, 0.0, -0.0, -0.0, -0.0, -0.0, -0.06, 0.0, -0.0], "structure": {"cell_A": [[5.674, 0.0, 0.0], [0.0, 8.024, 0.0], [0.0, 0.0, 56.0]], "symbols": "O Co O Co Co Co Co O O O O O O Co Co O O Co Co Co Co O O O O O O Co Co O O Co Co Co Co O O O O O O Co Co O O Co Co Co Co O O O O O O Co Co O O Co Co Co Co O O O O O O Co Co O O Co Co Co Co O O O O O O Co Co O O Co Co Co Co O O O O O O Co Co O O Co Co Co Co O O O O O Co O O Al O Mg Mg Al Al O O O O O O Al Al O O Mg Mg Al Al O O O O O O Al Al O O Mg Mg Al Al O O O O O O Al Al O O Mg Mg Al Al O O O O O O Al Al O O Mg Mg Al Al O O O O O O Al Al O O Mg Mg Al Al O O O O O O Al Al O O Mg Mg Al Al O O O O O Al O", "substrate_atoms": 112, "positions_from_the_learned_potential_A": [[0.0, 0.9, 6.58], [0.0, 7.02, 6.73], [0.0, 5.12, 6.87], [0.0, 2.01, 8.15], [2.84, 0.0, 8.15], [4.26, 5.01, 8.15], [1.42, 5.01, 8.15], [1.27, 6.92, 8.15], [1.56, 3.11, 8.15], [4.4, 6.92, 8.15], [4.11, 3.11, 8.15], [0.0, 5.12, 9.42], [2.84, 4.91, 9.42], [2.84, 3.01, 9.56], [0.0, 7.02, 9.56], [0.0, 0.9, 9.71], [2.84, 1.11, 9.71], [2.84, 6.02, 10.98], [0.0, 4.01, 10.98], [1.42, 1.0, 10.98], [4.26, 1.0, 10.98], [4.11, 2.91, 10.98], [4.4, 7.12, 10.98], [1.56, 2.91, 10.98], [1.27, 7.12, 10.98], [2.84, 1.11, 12.26], [0.0, 0.9, 12.26], [5.67, 7.02, 12.4], [2.84, 3.01, 12.4], [2.84, 4.91, 12.55], [0.0, 5.12, 12.55], [0.0, 2.01, 13.82], [2.84, 0.0, 13.82], [4.26, 5.01, 13.82], [1.42, 5.01, 13.82], [1.27, 6.92, 13.82], [1.56, 3.11, 13.82], [4.4, 6.92, 13.82], [4.11, 3.11, 13.82], [5.67, 5.12, 15.09], [2.84, 4.91, 15.09], [2.84, 3.01, 15.24], [5.67, 7.02, 15.24], [0.0, 0.9, 15.38], [2.84, 1.11, 15.38], [2.84, 6.02, 16.66], [5.67, 4.01, 16.66], [1.42, 1.0, 16.66], [4.26, 1.0, 16.66], [4.11, 2.91, 16.66], [4.4, 7.12, 16.66], [1.56, 2.91, 16.66], [1.27, 7.12, 16.66], [2.84, 1.11, 17.93], [5.67, 0.9, 17.93], [0.0, 7.02, 18.08], [2.84, 3.01, 18.08], [2.84, 4.91, 18.22], [5.67, 5.12, 18.22], [5.67, 2.01, 19.49], [2.84, 0.0, 19.49], [4.26, 5.01, 19.49], [1.42, 5.01, 19.49], [1.27, 6.92, 19.49], [1.56, 3.11, 19.49], [4.4, 6.92, 19.49], [4.11, 3.11, 19.49], [0.0, 5.12, 20.77], [2.84, 4.91, 20.77], [2.84, 3.01, 20.91], [0.0, 7.02, 20.91], [5.67, 0.9, 21.06], [2.84, 1.11, 21.06], [2.84, 6.02, 22.33], [0.0, 4.01, 22.33], [1.42, 1.0, 22.33], [4.26, 1.0, 22.33], [4.11, 2.91, 22.33], [4.4, 7.12, 22.33], [1.56, 2.91, 22.33], [1.27, 7.12, 22.33], [2.84, 1.11, 23.6], [0.0, 0.9, 23.6], [0.0, 7.02, 23.75], [2.84, 3.01, 23.75], [2.84, 4.91, 23.9], [0.0, 5.12, 23.9], [0.0, 2.01, 25.17], [2.84, 0.0, 25.17], [4.26, 5.01, 25.17], [1.42, 5.01, 25.17], [1.27, 6.92, 25.17], [1.56, 3.11, 25.17], [4.4, 6.92, 25.17], [4.11, 3.11, 25.17], [0.0, 5.12, 26.44], [2.84, 4.91, 26.44], [2.84, 3.01, 26.59], [0.0, 7.02, 26.59], [0.0, 0.9, 26.73], [2.84, 1.11, 26.73], [2.84, 6.02, 28.0], [0.0, 4.01, 28.0], [1.42, 1.0, 28.0], [4.26, 1.0, 28.0], [4.11, 2.91, 28.0], [4.4, 7.12, 28.0], [1.56, 2.91, 28.0], [1.27, 7.12, 28.0], [2.84, 1.11, 29.28], [2.84, 3.01, 29.42], [2.84, 4.91, 29.57], [0.84, 0.52, 49.42], [0.15, 7.0, 49.08], [0.08, 5.19, 49.2], [0.09, 1.94, 48.21], [2.61, 0.11, 48.16], [4.39, 4.9, 47.93], [1.31, 4.89, 47.78], [1.35, 6.74, 47.75], [1.52, 3.15, 47.88], [4.29, 6.97, 48.16], [4.22, 3.12, 48.0], [5.6, 5.15, 46.58], [2.9, 4.91, 46.85], [2.89, 2.95, 46.7], [0.02, 7.03, 46.44], [0.01, 0.87, 46.45], [2.84, 1.08, 46.48], [2.85, 5.98, 45.19], [5.67, 3.94, 45.09], [1.43, 1.03, 45.16], [4.25, 1.01, 45.17], [4.09, 2.88, 45.17], [4.39, 7.13, 45.14], [1.59, 2.91, 45.14], [1.28, 7.12, 45.09], [2.84, 1.11, 43.88], [5.67, 0.89, 43.88], [5.67, 7.02, 43.72], [2.84, 3.01, 43.72], [2.84, 4.9, 43.57], [0.0, 5.12, 43.57], [0.0, 2.0, 42.29], [2.84, 0.01, 42.29], [4.26, 5.01, 42.29], [1.42, 5.01, 42.29], [1.27, 6.91, 42.29], [1.57, 3.11, 42.29], [4.41, 6.91, 42.3], [4.1, 3.11, 42.29], [0.0, 5.12, 41.02], [2.84, 4.91, 41.02], [2.84, 3.01, 40.86], [0.0, 7.02, 40.86], [5.67, 0.89, 40.71], [2.84, 1.11, 40.71], [2.84, 6.01, 39.43], [5.67, 4.02, 39.43], [1.42, 1.0, 39.43], [4.26, 1.0, 39.43], [4.1, 2.9, 39.43], [4.41, 7.13, 39.43], [1.57, 2.9, 39.44], [1.27, 7.13, 39.43], [2.84, 1.11, 38.16], [5.67, 0.89, 38.16], [5.67, 7.02, 38.0], [2.84, 3.01, 38.0], [2.84, 4.9, 37.85], [0.0, 5.12, 37.85], [0.0, 2.0, 36.57], [2.84, 0.01, 36.57], [4.26, 5.01, 36.57], [1.42, 5.01, 36.57], [1.27, 6.91, 36.58], [1.57, 3.11, 36.57], [4.41, 6.91, 36.58], [4.1, 3.11, 36.57], [0.0, 5.12, 35.3], [2.84, 4.91, 35.3], [2.84, 3.01, 35.14], [0.0, 7.02, 35.14], [5.67, 0.89, 34.99], [2.84, 1.11, 34.99], [2.84, 6.01, 33.72], [0.0, 4.02, 33.72], [1.42, 1.0, 33.72], [4.26, 1.0, 33.72], [4.1, 2.9, 33.72], [4.41, 7.13, 33.72], [1.57, 2.9, 33.72], [1.27, 7.13, 33.72], [2.84, 1.11, 32.44], [0.0, 0.89, 32.45], [5.67, 7.02, 32.3], [2.84, 3.01, 32.3], [2.84, 4.92, 32.13], [5.67, 5.13, 32.14], [5.67, 2.01, 30.86], [2.84, 8.01, 30.87], [4.26, 5.01, 30.87], [1.42, 5.01, 30.87], [1.27, 6.91, 30.86], [1.55, 3.13, 30.9], [4.41, 6.91, 30.86], [4.12, 3.13, 30.9], [5.67, 5.12, 29.6], [5.67, 7.01, 29.45], [0.0, 0.87, 29.31]], "relaxed_positions_A": [[0.0, 0.9, 6.58], [0.0, 7.02, 6.73], [0.0, 5.12, 6.87], [0.0, 2.01, 8.15], [2.84, 0.0, 8.15], [4.26, 5.01, 8.15], [1.42, 5.01, 8.15], [1.27, 6.92, 8.15], [1.56, 3.11, 8.15], [4.4, 6.92, 8.15], [4.11, 3.11, 8.15], [0.0, 5.12, 9.42], [2.84, 4.91, 9.42], [2.84, 3.01, 9.56], [0.0, 7.02, 9.56], [0.0, 0.9, 9.71], [2.84, 1.11, 9.71], [2.84, 6.02, 10.98], [0.0, 4.01, 10.98], [1.42, 1.0, 10.98], [4.26, 1.0, 10.98], [4.11, 2.91, 10.98], [4.4, 7.12, 10.98], [1.56, 2.91, 10.98], [1.27, 7.12, 10.98], [2.84, 1.11, 12.26], [0.0, 0.9, 12.26], [5.67, 7.02, 12.4], [2.84, 3.01, 12.4], [2.84, 4.91, 12.55], [0.0, 5.12, 12.55], [0.0, 2.01, 13.82], [2.84, 0.0, 13.82], [4.26, 5.01, 13.82], [1.42, 5.01, 13.82], [1.27, 6.92, 13.82], [1.56, 3.11, 13.82], [4.4, 6.92, 13.82], [4.11, 3.11, 13.82], [5.67, 5.12, 15.09], [2.84, 4.91, 15.09], [2.84, 3.01, 15.24], [5.67, 7.02, 15.24], [0.0, 0.9, 15.38], [2.84, 1.11, 15.38], [2.84, 6.02, 16.66], [5.67, 4.01, 16.66], [1.42, 1.0, 16.66], [4.26, 1.0, 16.66], [4.11, 2.91, 16.66], [4.4, 7.12, 16.66], [1.56, 2.91, 16.66], [1.27, 7.12, 16.66], [2.84, 1.11, 17.93], [5.67, 0.9, 17.93], [0.0, 7.02, 18.08], [2.84, 3.01, 18.08], [2.84, 4.91, 18.22], [5.67, 5.12, 18.22], [5.67, 2.01, 19.49], [2.84, 0.0, 19.49], [4.26, 5.01, 19.49], [1.42, 5.01, 19.49], [1.27, 6.92, 19.49], [1.56, 3.11, 19.49], [4.4, 6.92, 19.49], [4.11, 3.11, 19.49], [0.0, 5.12, 20.77], [2.84, 4.91, 20.77], [2.84, 3.01, 20.91], [0.0, 7.02, 20.91], [5.67, 0.9, 21.06], [2.84, 1.11, 21.06], [2.84, 6.02, 22.33], [0.0, 4.01, 22.33], [1.42, 1.0, 22.33], [4.26, 1.0, 22.33], [4.11, 2.91, 22.33], [4.4, 7.12, 22.33], [1.56, 2.91, 22.33], [1.27, 7.12, 22.33], [2.84, 1.11, 23.6], [0.0, 0.9, 23.6], [0.0, 7.02, 23.75], [2.84, 3.01, 23.75], [2.84, 4.91, 23.9], [0.0, 5.12, 23.9], [0.0, 2.0, 25.17], [2.84, -0.0, 25.17], [4.26, 5.01, 25.16], [1.42, 5.01, 25.16], [1.27, 6.92, 25.17], [1.57, 3.11, 25.17], [4.41, 6.92, 25.17], [4.11, 3.11, 25.17], [0.0, 5.12, 26.43], [2.84, 4.9, 26.42], [2.84, 3.01, 26.59], [0.0, 7.02, 26.59], [0.0, 0.9, 26.74], [2.84, 1.11, 26.74], [2.84, 6.01, 27.98], [0.0, 4.02, 27.99], [1.42, 1.01, 28.01], [4.25, 1.01, 28.01], [4.1, 2.91, 28.01], [4.41, 7.12, 28.02], [1.57, 2.91, 28.01], [1.27, 7.12, 28.02], [2.84, 1.13, 29.27], [2.84, 3.03, 29.43], [2.84, 4.94, 29.59], [0.84, 0.54, 49.43], [0.15, 7.02, 49.09], [0.08, 5.21, 49.21], [0.09, 1.96, 48.22], [2.61, 0.12, 48.17], [4.39, 4.92, 47.94], [1.31, 4.9, 47.79], [1.35, 6.76, 47.75], [1.52, 3.16, 47.89], [4.29, 6.98, 48.17], [4.22, 3.13, 48.01], [5.6, 5.17, 46.59], [2.9, 4.93, 46.86], [2.89, 2.96, 46.71], [0.02, 7.05, 46.44], [0.01, 0.89, 46.46], [2.84, 1.09, 46.48], [2.85, 6.0, 45.2], [5.67, 3.95, 45.1], [1.43, 1.04, 45.16], [4.25, 1.02, 45.18], [4.09, 2.9, 45.18], [4.39, 7.15, 45.14], [1.59, 2.92, 45.15], [1.28, 7.14, 45.09], [2.84, 1.13, 43.89], [5.67, 0.91, 43.89], [5.67, 7.04, 43.73], [2.84, 3.02, 43.73], [2.84, 4.92, 43.58], [0.0, 5.14, 43.58], [0.0, 2.01, 42.3], [2.84, 0.02, 42.3], [4.26, 5.03, 42.3], [1.42, 5.03, 42.3], [1.27, 6.93, 42.3], [1.57, 3.13, 42.3], [4.41, 6.93, 42.3], [4.1, 3.13, 42.3], [0.0, 5.14, 41.03], [2.84, 4.92, 41.03], [2.84, 3.02, 40.87], [0.0, 7.04, 40.87], [5.67, 0.91, 40.72], [2.84, 1.13, 40.72], [2.84, 6.02, 39.44], [5.67, 4.03, 39.44], [1.42, 1.02, 39.44], [4.26, 1.02, 39.44], [4.1, 2.92, 39.44], [4.41, 7.14, 39.44], [1.57, 2.92, 39.44], [1.27, 7.14, 39.44], [2.84, 1.13, 38.17], [5.67, 0.91, 38.17], [5.67, 7.04, 38.01], [2.84, 3.02, 38.01], [2.84, 4.92, 37.86], [0.0, 5.14, 37.86], [0.0, 2.01, 36.58], [2.84, 0.02, 36.58], [4.26, 5.03, 36.58], [1.42, 5.03, 36.58], [1.27, 6.93, 36.58], [1.57, 3.13, 36.58], [4.41, 6.93, 36.58], [4.1, 3.13, 36.58], [0.0, 5.14, 35.31], [2.84, 4.92, 35.31], [2.84, 3.02, 35.15], [0.0, 7.04, 35.15], [5.67, 0.91, 35.0], [2.84, 1.13, 35.0], [2.84, 6.03, 33.72], [0.0, 4.04, 33.72], [1.42, 1.02, 33.72], [4.26, 1.02, 33.72], [4.1, 2.92, 33.72], [4.41, 7.14, 33.72], [1.57, 2.92, 33.72], [1.27, 7.14, 33.72], [2.84, 1.12, 32.45], [0.0, 0.91, 32.44], [5.67, 7.04, 32.29], [2.84, 3.02, 32.29], [2.84, 4.93, 32.14], [5.67, 5.13, 32.13], [5.67, 2.02, 30.84], [2.84, 8.04, 30.86], [4.25, 5.02, 30.86], [1.42, 5.02, 30.86], [1.27, 6.93, 30.86], [1.57, 3.14, 30.89], [4.41, 6.93, 30.86], [4.11, 3.14, 30.89], [5.67, 5.12, 29.59], [5.67, 7.03, 29.44], [0.0, 0.88, 29.29]], "largest_force_eV_per_A": 0.016}, "notes_on_the_results": {"warnings": ["Alone, the slab of Co₃O₄ has states deep in its gap, as a face that isn't fully reconstructed does. Its bare levels, the dipole and the work may therefore be far from a real surface's, and so may the line-up where the crystals hardly bond.", "MgAl₂O₄'s bare levels, and so the dipole, are those of its partly filled plane, and may be far from a real surface's. So may the line-up, where the crystals hardly bond."]}, "run_times": ["structure search with the learned potential PET-MAD and D3 (210 atoms): 551 s on 16 vCPUs (AMD EPYC).", "r²SCAN+rVV10 potentials and edges of a bulk crystal in our DFT code, 2 runs (14 atoms): 4 to 15 s each on 16 vCPUs (AMD EPYC).", "HSE06 band edges of a bulk crystal in our DFT code, 2 runs (14 atoms): 11 to 31 s each on 16 vCPUs (AMD EPYC, Intel Xeon).", "r²SCAN+rVV10 relaxation of a slab in our DFT code, 5 runs (98 to 210 atoms): 53 to 4,463 s each on 16 vCPUs (AMD EPYC, Intel Xeon).", "r²SCAN+rVV10 single point of a slab in our DFT code (210 atoms): 1,282 s on 60 vCPUs (Intel Xeon).", "r²SCAN+rVV10 single point of a slab in our DFT code, 2 runs (98 to 112 atoms): 66 to 987 s each on 16 vCPUs (Intel Xeon)."]}